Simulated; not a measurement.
{"material": "Pbcn V₂C(110) on F-43m ZnTe(110)", "family": "metals on semiconductors and insulators", "design": {"substrate": "ZnTe", "film": "V2C", "fit": 1}, "method": "One abrupt interface between two stoichiometric slabs in vacuum, at 0 K, with the film strained to the substrate. Indices are on the axes of each space group's standard setting. Each crystal was relaxed beforehand in r²SCAN+rVV10 in VASP. The learned potential PET-MAD ranked its faces and endings, and with D3 chose the arrangement, and but for magnetic metals and some other magnets set the film's thinning and inner displacements and each slab's far face, which DFT holds as they are. r²SCAN+rVV10 in our DFT code (PAW, 480 eV, dipole correction) relaxed up to 6 Å on each side of the interface, and the same atoms of each slab alone, for up to three pairs of endings. The values are those of the pair with the highest work of separation less the cost of its two cuts, which is the potential's less what the bare slabs gain in DFT. Band edges are those of the unstrained bulk crystals in HSE06, plus any spin–orbit shift from r²SCAN in VASP, lined up by the atoms' potentials in each slab's middle, and followed to the interface along any field there.", "check_against_measurements": {"summary": "The barriers were compared with published measurements on 249 pairs, whatever face was measured and with a pair's two barriers related by its measured gap, and were 0.45 eV off for electrons and 0.53 for holes (root mean square), with the largest misses on wide gaps. Their differences between two substrates under one metal beat predicting none, though for electrons only narrowly without the gaps of over 5 eV, but those between two metals on one substrate didn't: they were 0.44 eV off against 0.38, though 70% of those measured at 0.2 eV or more had the right sign. The works were compared with those of 62 pairs, mostly from liquid drops on ceramics or glass and then raised by 28% (the median by which the solid metals' calculated surface energies exceed their liquids' measured surface tensions), and were 0.76 J/m² too high on average, most of all on nitrides, SiC and diamond, and their differences were worse than predicting none (1.04 against 0.54 J/m²). The dipole is unchecked. Where two metals' barriers were calculated to differ by 0.65 eV or more, the measured difference was typically a third of that, so a ranking of metals is the calculation's, and may not hold in real contacts. The 25 electron barriers that were calculated at 0.6 eV or less, with 1.5 eV or more for holes, were 0.5 eV too low on average. About a fifth of the library was added after this comparison: most of its magnets, ordered alloys and semimetals, every crystal of over 24 atoms, and those with Pr, Nd or a noble gas. Eleven electron barriers with those metals, seven of them Cr's, were then 0.77 eV off, or 0.43 without Cr on BN, which was 2.2 eV too low. Three more were stopped unfinished.", "properties": {"electron barrier": {"bar": "missed, with an error in a change of substrate of 0.63 eV, against a bar of 0.40 and 1.31 for predicting no change", "least_change_taken_as_resolved": "0.65 eV"}, "hole barrier": {"bar": "missed, with an error in a change of substrate of 0.80 eV, against a bar of 0.40 and 1.71 for predicting no change", "least_change_taken_as_resolved": "0.8 eV"}}, "failed": {"a barrier's change between two metals on one substrate": "an error of 0.44 eV, against a bar of 0.40 and 0.38 for predicting no change", "work of separation": "an error in a change of 1.04 J/m², against a bar of 0.45 and 0.54 for predicting no change"}}, "known_limit": "Against measurements of liquid metals on crystals with a gap, this method's works of separation did worse than predicting no change. They are those of ideal, clean faces, and can be many times the measured ones, above all on diamond, SiC and nitrides. Our DFT code often warns that a k-mesh, which is shifted off Γ, lacks the crystal's symmetry. For 107 bulk crystals with that warning, the HSE06 gaps were within 0.1 eV of VASP's. Its effect on the slabs is untested.", "warnings": ["Nothing tests how far the two crystals would react in time, or whether this interface could be grown. Other faces, endings or oxygen contents can give very different values."], "caution": "Some of these results are doubtful; see the notes after them.", "substrate": {"formula": "ZnTe", "space_group": "F-43m", "lattice_lengths_A": [6.085, 6.085, 6.085], "face": "(110)", "cells_in_the_ending": 1, "outer_planes_before_relaxing": "ZnTe, ZnTe at 2.2 Å", "on_the_relaxed_bare_face": "each element's outermost atom lies at a depth of 0.0 Å for Te and 0.7 Å for Zn", "hse06_gap_eV": 2.03, "r2scan_rvv10_gap_without_spin_orbit_coupling_eV": 1.83, "spin_orbit_coupling_included": true, "bare_ionisation_energy_eV": 5.37, "bare_electron_affinity_eV": 3.34}, "film": {"formula": "V2C", "space_group": "Pbcn", "lattice_lengths_A": [4.504, 5.737, 4.997], "face": "(110)", "cells_in_the_ending": 1, "outer_planes_before_relaxing": "V₂, V₂ at 0.9 Å, V₂C₂ at 1.7 Å, V₂C₂ at 2.7 Å", "on_the_relaxed_bare_face": "each element's outermost atom lies at a depth of 0.0 Å for V and 1.4 Å for C", "note": "The lattice lengths are the unstrained crystal's, and the bare levels the strained film's.", "bare_work_function_eV": 3.64}, "fit": "3 cells of V₂C(110) on 4 of ZnTe(110), with [1-11] along [1-10], in 104.7 Å² and 216 atoms; the film is strained by −0.6% and −3.7% in the plane and +1.5% along its normal", "values": {"electron_barrier_eV": 0.91, "hole_barrier_eV": 1.13, "work_of_separation_J_per_m2": 2.7, "shortest_distance_across_A": 2.5, "interface_dipole_eV": -0.6}, "standard_errors": {}, "definitions": {"electron_barrier_eV": "The substrate's conduction edge less the Fermi level.", "hole_barrier_eV": "The Fermi level less the substrate's valence edge.", "work_of_separation_J_per_m2": "The energy to part the interface into two relaxed slabs, with the film still strained.", "shortest_distance_across_A": "The shortest distance between an atom of the substrate and one of the film.", "interface_dipole_eV": "How far joining raises the film's levels against the substrate's, from where a common vacuum level puts them."}, "search": ["the learned potential PET-MAD, with D3's dispersion, relaxed 48 placings of 3 pairs of endings, and has a work of separation of 2.88 J/m² for this one", "ZnTe ends, before relaxing and in one cell of its face, in ZnTe, ZnTe at 2.2 Å", "V₂C ends, before relaxing and in one cell of its face, in V₂, V₂ at 0.9 Å, V₂C₂ at 1.7 Å, V₂C₂ at 2.7 Å"], "other_endings": ["in the same DFT with V₂C ending in V₂, V₂C₂ at 0.9 Å, V₂C₂ at 1.8 Å, V₂ at 2.7 Å, which ranks 0.58 J/m² behind: electron barrier 0.99 eV, hole barrier 1.04 eV, dipole −1.09 eV and work of separation 1.91 J/m², with a bare work function of 3.23 eV for V₂C and C–Zn nearest across (its joined cell's furthest atom, of Zn, moved 1.27 Å; less sure, for a rearranged joined cell)"], "bonding": "shortest distance across 2.50 Å (V–Zn, the film's atom first); contacts within 1.17 times their covalent radii and 0.7 Å of both atoms' shortest: V–Zn 22.9 per nm² at 2.50–2.94 Å, V–Te 22.0 per nm² at 2.69–3.12 Å", "structure": {"cell_A": [[8.606, 0.0, 0.0], [0.0, 12.171, 0.0], [0.0, 0.0, 44.8]], "symbols": "Zn Te Zn Te Zn Te Zn Te Zn Te Zn Te Zn Te Zn Te Zn Te Zn Te Zn Te Zn Te Zn Te Zn Te Zn Te Zn Te Zn Te Zn Te Zn Te Zn Te Zn Te Zn Te Zn Te Zn Te Zn Te Zn Te Zn Te Zn Te Zn Te Zn Te Zn Te Zn Te Zn Te Zn Te Zn Te Zn Te V V C C C C V V V V V V V V C C C C V V V V V V V V C C C C V V V V V V V V C C C C V V V V V V V V C C C C V V V V V V V V C C C C V V V V V V V V C C C C V V V V V V V V C C C C V V V V V V V V C C C C V V V V V V V V C C C C V V V V V V V V C C C C V V V V V V V V C C C C V V V V V V", "substrate_atoms": 72, "positions_from_the_learned_potential_A": [[8.6, 11.7, 7.28], [2.15, 4.4, 6.55], [2.15, 3.06, 8.81], [8.6, 1.53, 8.91], [0.0, 6.07, 11.06], [2.15, 4.55, 11.02], [2.15, 3.04, 13.18], [0.0, 1.52, 13.18], [0.0, 0.0, 15.34], [2.15, 4.56, 15.34], [2.15, 3.04, 17.49], [0.0, 1.52, 17.49], [8.52, 12.12, 19.61], [2.15, 4.75, 19.45], [1.88, 3.18, 21.42], [8.43, 1.64, 21.77], [0.35, 0.5, 24.26], [2.26, 3.9, 24.03], [8.6, 5.62, 7.28], [2.15, 10.49, 6.55], [2.15, 9.14, 8.81], [8.6, 7.61, 8.91], [0.0, 12.16, 11.06], [2.15, 10.63, 11.02], [2.15, 9.13, 13.18], [0.0, 7.61, 13.18], [0.0, 6.09, 15.34], [2.15, 10.65, 15.34], [2.15, 9.13, 17.49], [0.0, 7.61, 17.49], [8.53, 6.1, 19.6], [2.16, 10.65, 19.6], [2.12, 8.71, 21.36], [0.46, 6.82, 22.09], [7.84, 7.93, 24.16], [0.95, 10.28, 23.22], [4.3, 11.7, 7.28], [6.45, 4.4, 6.55], [6.45, 3.06, 8.81], [4.3, 1.53, 8.91], [4.3, 6.07, 11.06], [6.45, 4.55, 11.02], [6.45, 3.04, 13.18], [4.3, 1.52, 13.18], [4.3, 0.0, 15.34], [6.45, 4.56, 15.34], [6.45, 3.04, 17.49], [4.3, 1.52, 17.49], [4.43, 11.98, 19.49], [6.41, 4.61, 19.63], [6.28, 3.11, 21.74], [4.1, 1.75, 21.29], [2.76, 0.91, 23.35], [6.12, 4.61, 23.99], [4.3, 5.62, 7.28], [6.45, 10.49, 6.55], [6.45, 9.14, 8.81], [4.3, 7.61, 8.91], [4.3, 12.16, 11.06], [6.45, 10.63, 11.02], [6.45, 9.13, 13.18], [4.3, 7.61, 13.18], [4.3, 6.09, 15.34], [6.45, 10.65, 15.34], [6.45, 9.13, 17.49], [4.3, 7.61, 17.49], [4.33, 6.19, 19.68], [6.52, 10.47, 19.88], [6.41, 9.37, 22.59], [4.47, 7.59, 22.01], [3.19, 8.56, 24.25], [5.26, 11.85, 24.05], [4.93, 5.69, 38.16], [0.11, 6.42, 38.16], [4.04, 3.96, 38.25], [6.79, 6.16, 38.25], [1.59, 5.4, 37.44], [4.46, 7.42, 37.44], [6.36, 7.77, 37.26], [2.55, 7.08, 37.26], [3.1, 4.46, 36.53], [6.94, 5.1, 36.54], [4.59, 6.44, 35.59], [0.71, 5.86, 35.59], [7.04, 7.3, 34.75], [5.2, 3.82, 34.74], [6.13, 5.55, 34.71], [3.25, 3.54, 34.71], [3.8, 6.95, 33.8], [6.66, 8.99, 33.8], [2.85, 5.22, 33.75], [4.71, 8.68, 33.76], [5.33, 6.05, 32.92], [3.45, 2.61, 32.91], [6.78, 8.02, 32.01], [2.93, 7.41, 32.02], [3.52, 4.8, 31.18], [7.4, 5.4, 31.17], [2.58, 3.07, 31.12], [5.45, 5.09, 31.11], [5.98, 8.51, 30.22], [3.12, 6.48, 30.22], [5.05, 6.78, 30.18], [1.17, 6.19, 30.18], [7.52, 7.61, 29.34], [5.65, 4.18, 29.33], [3.24, 5.54, 28.41], [5.13, 8.93, 28.42], [5.72, 6.37, 27.58], [3.87, 2.91, 27.6], [4.77, 4.64, 27.54], [7.65, 6.64, 27.57], [2.45, 6.02, 26.6], [5.32, 8.04, 26.61], [7.26, 8.33, 26.6], [3.35, 7.74, 26.6], [4.04, 5.15, 25.75], [7.87, 5.79, 25.77], [5.33, 7.1, 24.85], [1.39, 6.44, 24.93], [7.8, 1.63, 38.16], [2.98, 2.36, 38.16], [6.91, 12.07, 38.25], [1.05, 2.1, 38.25], [4.46, 1.34, 37.44], [7.32, 3.37, 37.44], [0.63, 3.71, 37.26], [5.41, 3.02, 37.26], [5.96, 0.4, 36.53], [1.21, 1.04, 36.54], [7.46, 2.39, 35.59], [3.58, 1.8, 35.59], [1.31, 3.25, 34.75], [8.07, 11.93, 34.74], [0.39, 1.5, 34.71], [6.12, 11.65, 34.71], [6.67, 2.89, 33.8], [0.92, 4.93, 33.8], [5.72, 1.16, 33.75], [7.58, 4.62, 33.76], [8.2, 2.0, 32.92], [6.32, 10.73, 32.91], [1.04, 3.96, 32.01], [5.8, 3.35, 32.02], [6.39, 0.75, 31.18], [1.66, 1.34, 31.17], [5.45, 11.18, 31.12], [8.32, 1.03, 31.11], [0.25, 4.46, 30.22], [5.99, 2.44, 30.23], [7.92, 2.73, 30.18], [4.04, 2.13, 30.18], [1.79, 3.57, 29.35], [8.52, 0.12, 29.35], [6.11, 1.49, 28.43], [7.99, 4.89, 28.42], [8.6, 2.3, 27.59], [6.75, 11.01, 27.63], [7.64, 0.58, 27.59], [1.92, 2.61, 27.57], [5.33, 1.96, 26.64], [8.18, 4.0, 26.62], [1.5, 4.29, 26.63], [6.24, 3.67, 26.61], [6.92, 1.05, 25.79], [2.19, 1.73, 25.77], [8.2, 2.92, 24.95], [4.5, 2.36, 24.9], [2.06, 9.74, 38.16], [5.85, 10.48, 38.16], [1.17, 8.02, 38.25], [3.92, 10.22, 38.25], [7.32, 9.45, 37.44], [1.59, 11.48, 37.44], [3.49, 11.82, 37.26], [8.28, 11.14, 37.26], [0.23, 8.52, 36.53], [4.08, 9.16, 36.54], [1.72, 10.5, 35.59], [6.45, 9.91, 35.59], [4.18, 11.36, 34.75], [2.33, 7.88, 34.74], [3.26, 9.61, 34.71], [0.38, 7.59, 34.71], [0.93, 11.0, 33.8], [3.79, 0.88, 33.8], [8.59, 9.27, 33.75], [1.84, 0.56, 33.76], [2.46, 10.11, 32.92], [0.58, 6.67, 32.91], [3.91, 12.08, 32.01], [0.06, 11.46, 32.02], [0.65, 8.86, 31.18], [4.53, 9.46, 31.17], [8.32, 7.12, 31.12], [2.58, 9.14, 31.11], [3.12, 0.4, 30.22], [0.25, 10.54, 30.23], [2.19, 10.84, 30.18], [6.91, 10.24, 30.18], [4.66, 11.67, 29.35], [2.78, 8.23, 29.34], [0.38, 9.59, 28.42], [2.28, 0.86, 28.43], [2.86, 10.41, 27.61], [0.99, 6.96, 27.58], [1.9, 8.69, 27.55], [4.81, 10.69, 27.58], [8.19, 10.08, 26.63], [2.47, 12.13, 26.66], [4.41, 0.23, 26.68], [0.52, 11.8, 26.7], [1.13, 9.19, 25.75], [5.03, 9.82, 25.79], [2.71, 11.12, 25.0], [7.39, 10.46, 24.85]], "relaxed_positions_A": [[8.6, 11.7, 7.28], [2.15, 4.4, 6.55], [2.15, 3.06, 8.81], [8.6, 1.53, 8.91], [0.0, 6.07, 11.06], [2.15, 4.55, 11.02], [2.15, 3.04, 13.18], [0.0, 1.52, 13.18], [0.0, 0.0, 15.34], [2.15, 4.56, 15.34], [2.15, 3.04, 17.49], [0.0, 1.52, 17.49], [8.48, 12.07, 19.58], [2.12, 4.76, 19.44], [1.79, 3.22, 21.41], [8.4, 1.61, 21.77], [0.35, 0.5, 24.26], [2.28, 3.9, 24.05], [8.6, 5.62, 7.28], [2.15, 10.49, 6.55], [2.15, 9.14, 8.81], [8.6, 7.61, 8.91], [0.0, 12.16, 11.06], [2.15, 10.63, 11.02], [2.15, 9.13, 13.18], [0.0, 7.61, 13.18], [0.0, 6.09, 15.34], [2.15, 10.65, 15.34], [2.15, 9.13, 17.49], [0.0, 7.61, 17.49], [8.5, 6.11, 19.61], [2.15, 10.62, 19.62], [2.04, 8.66, 21.4], [0.43, 6.74, 22.13], [7.96, 7.93, 24.19], [0.89, 10.24, 23.25], [4.3, 11.7, 7.28], [6.45, 4.4, 6.55], [6.45, 3.06, 8.81], [4.3, 1.53, 8.91], [4.3, 6.07, 11.06], [6.45, 4.55, 11.02], [6.45, 3.04, 13.18], [4.3, 1.52, 13.18], [4.3, 0.0, 15.34], [6.45, 4.56, 15.34], [6.45, 3.04, 17.49], [4.3, 1.52, 17.49], [4.43, 11.98, 19.51], [6.4, 4.59, 19.61], [6.23, 3.1, 21.76], [4.02, 1.77, 21.3], [2.71, 0.81, 23.32], [6.16, 4.58, 24.02], [4.3, 5.62, 7.28], [6.45, 10.49, 6.55], [6.45, 9.14, 8.81], [4.3, 7.61, 8.91], [4.3, 12.16, 11.06], [6.45, 10.63, 11.02], [6.45, 9.13, 13.18], [4.3, 7.61, 13.18], [4.3, 6.09, 15.34], [6.45, 10.65, 15.34], [6.45, 9.13, 17.49], [4.3, 7.61, 17.49], [4.33, 6.17, 19.67], [6.48, 10.44, 19.83], [6.04, 9.19, 23.16], [4.41, 7.54, 21.98], [3.23, 8.52, 24.29], [5.28, 11.87, 24.0], [4.94, 5.67, 38.22], [0.12, 6.4, 38.22], [4.05, 3.94, 38.31], [6.8, 6.14, 38.31], [1.6, 5.38, 37.5], [4.46, 7.41, 37.5], [6.37, 7.75, 37.31], [2.55, 7.06, 37.32], [3.1, 4.44, 36.59], [6.95, 5.08, 36.59], [4.6, 6.43, 35.64], [0.72, 5.84, 35.65], [7.05, 7.29, 34.8], [5.21, 3.8, 34.8], [6.13, 5.54, 34.77], [3.26, 3.52, 34.76], [3.81, 6.93, 33.85], [6.66, 8.97, 33.85], [2.86, 5.2, 33.81], [4.72, 8.66, 33.82], [5.34, 6.04, 32.97], [3.46, 2.59, 32.97], [6.79, 8.0, 32.07], [2.94, 7.39, 32.08], [3.53, 4.78, 31.24], [7.4, 5.38, 31.23], [2.59, 3.05, 31.18], [5.46, 5.07, 31.17], [6.01, 8.51, 30.27], [3.15, 6.48, 30.27], [5.08, 6.76, 30.21], [1.19, 6.19, 30.22], [7.55, 7.6, 29.37], [5.66, 4.18, 29.36], [3.24, 5.53, 28.46], [5.15, 8.91, 28.46], [5.73, 6.36, 27.62], [3.89, 2.89, 27.61], [4.8, 4.61, 27.58], [7.67, 6.62, 27.61], [2.51, 6.0, 26.62], [5.35, 8.05, 26.62], [7.3, 8.31, 26.63], [3.39, 7.73, 26.65], [4.09, 5.11, 25.8], [7.87, 5.8, 25.83], [5.42, 7.08, 24.89], [1.43, 6.44, 24.97], [7.81, 1.61, 38.22], [2.98, 2.35, 38.22], [6.92, 12.06, 38.31], [1.06, 2.09, 38.31], [4.46, 1.32, 37.5], [7.33, 3.35, 37.5], [0.63, 3.69, 37.31], [5.42, 3.01, 37.32], [5.97, 0.38, 36.59], [1.22, 1.03, 36.59], [7.47, 2.37, 35.64], [3.59, 1.78, 35.65], [1.31, 3.23, 34.8], [8.08, 11.92, 34.8], [0.4, 1.48, 34.77], [6.13, 11.63, 34.76], [6.68, 2.87, 33.85], [0.93, 4.92, 33.85], [5.73, 1.14, 33.81], [7.58, 4.6, 33.82], [8.21, 1.98, 32.97], [6.33, 10.71, 32.97], [1.05, 3.95, 32.07], [5.8, 3.33, 32.08], [6.39, 0.73, 31.24], [1.67, 1.33, 31.23], [5.46, 11.16, 31.18], [8.33, 1.01, 31.17], [0.28, 4.46, 30.27], [6.01, 2.43, 30.27], [7.95, 2.71, 30.22], [4.06, 2.13, 30.23], [1.81, 3.55, 29.37], [8.54, 0.11, 29.38], [6.09, 1.47, 28.47], [8.01, 4.85, 28.47], [8.6, 2.3, 27.6], [6.77, 10.98, 27.66], [7.64, 0.56, 27.61], [1.93, 2.59, 27.6], [5.35, 1.94, 26.65], [8.21, 4.01, 26.65], [1.53, 4.29, 26.63], [6.27, 3.65, 26.61], [6.91, 1.01, 25.82], [2.18, 1.73, 25.8], [8.23, 2.88, 25.02], [4.38, 2.3, 24.95], [2.07, 9.73, 38.22], [5.85, 10.46, 38.22], [1.18, 8.0, 38.31], [3.93, 10.2, 38.31], [7.33, 9.43, 37.5], [1.6, 11.46, 37.5], [3.5, 11.81, 37.31], [8.29, 11.12, 37.32], [0.24, 8.5, 36.59], [4.08, 9.14, 36.59], [1.73, 10.48, 35.64], [6.46, 9.89, 35.65], [4.18, 11.34, 34.8], [2.34, 7.86, 34.8], [3.27, 9.59, 34.77], [0.39, 7.58, 34.76], [0.94, 10.99, 33.85], [3.8, 0.86, 33.85], [8.6, 9.25, 33.81], [1.85, 0.55, 33.82], [2.47, 10.09, 32.97], [0.59, 6.65, 32.97], [3.92, 12.06, 32.07], [0.07, 11.45, 32.08], [0.66, 8.84, 31.24], [4.54, 9.44, 31.23], [8.33, 7.11, 31.18], [2.59, 9.13, 31.17], [3.15, 0.4, 30.28], [0.28, 10.54, 30.28], [2.21, 10.82, 30.22], [6.92, 10.23, 30.23], [4.68, 11.65, 29.38], [2.8, 8.23, 29.37], [0.38, 9.56, 28.48], [2.29, 0.83, 28.48], [2.87, 10.4, 27.65], [1.02, 6.93, 27.61], [1.92, 8.67, 27.59], [4.81, 10.67, 27.61], [8.24, 10.06, 26.67], [2.47, 12.12, 26.69], [4.42, 0.2, 26.67], [0.53, 11.8, 26.73], [1.17, 9.16, 25.79], [5.02, 9.83, 25.8], [2.72, 11.1, 25.03], [7.39, 10.47, 24.93]], "largest_force_eV_per_A": 0.061}, "notes_on_the_results": {"warnings": ["The joined cell has rearranged, moving an atom of Zn in ZnTe by 2.7 Å, and another search could end elsewhere.", "The crystals have begun to react or mix, and the values include that. These atoms have lost at least half of their shortest bonds to their own crystal, and are bonded to the other: 1 Te of ZnTe (from Zn to V) and 1 Zn of ZnTe (from Te to V)."]}, "run_times": ["structure search with the learned potential PET-MAD and D3 (216 atoms): 729 s on 16 vCPUs (AMD EPYC).", "r²SCAN+rVV10 potentials and edges of a bulk crystal in our DFT code (2 atoms): 4 s on 16 vCPUs (AMD EPYC).", "HSE06 band edges of a bulk crystal in our DFT code (2 atoms): 26 s on 16 vCPUs (Intel Xeon).", "r²SCAN+rVV10 relaxation of a slab in our DFT code, 5 runs (72 to 216 atoms): 80 to 1,281 s each on 16 vCPUs (Intel Xeon).", "r²SCAN+rVV10 single point of a slab in our DFT code, 2 runs (216 atoms): 324 to 355 s each on 60 vCPUs (Intel Xeon).", "r²SCAN+rVV10 single point of a slab in our DFT code, 3 runs (72 to 144 atoms): 282 to 412 s each on 16 vCPUs (Intel Xeon)."]}